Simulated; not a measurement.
{"series": "Adsorption of the chlorosilanes on β-Si₃N₄(0001) with 6.0 NH₂ and 6.0 NH per nm²", "what_changes": "the number of Cl", "about": "These values are gathered from the members' own records, and the series may have further members that aren't given here. A pair of members is compared in the methods that have both. The methods disagree on it if two put it in opposite orders, each by more than any stated margin, and it's otherwise too close to tell if one is within that margin. Signs are counted likewise. A percentage is null where the mean size is within the margin. Agreement between methods doesn't show that they're right.", "quantities": [{"quantity": "adsorption energy, in eV", "methods_and_checks": ["Plane-wave PAW DFT, with one adsorbate in a periodic slab's cell. A learned potential proposed the poses, r²SCAN+rVV10 relaxed the best, and the other functionals took its lowest structure, which they relaxed again on metals and left as it was elsewhere, so another form may be lower in them. Each value is for the lowest structure found in which the adsorbate stays whole, counted from the clean slab and the free adsorbate, and is negative for binding. A member that reacted in every start, or in effect in its lowest structure, is missing. Reactions weren't searched for and no barrier was calculated, so a member with no remark on a lower product may be only metastable too. Members can also differ in their cell, as each one's coverage shows, and unlike surfaces in their slab's thickness and in how fully they're ended."], "members": [{"member": "SiH4", "note": "0.7 per nm²; no bond to the surface; its class is unchecked against measurements", "r²SCAN+rVV10": -0.23, "rev-vdW-DF2": -0.18, "RPBE-D3": -0.23, "HSE06-D3": -0.29, "ωB97M-V": -0.27}, {"member": "SiH3Cl", "note": "0.7 per nm²; no bond to the surface; its class is unchecked against measurements", "r²SCAN+rVV10": -0.47, "rev-vdW-DF2": -0.38, "RPBE-D3": -0.47, "HSE06-D3": -0.56, "ωB97M-V": -0.54}, {"member": "SiH2Cl2", "note": "0.7 per nm²; no bond to the surface; its class is unchecked against measurements", "r²SCAN+rVV10": -0.57, "rev-vdW-DF2": -0.46, "RPBE-D3": -0.57, "HSE06-D3": -0.66, "ωB97M-V": -0.65}, {"member": "SiHCl3", "note": "0.7 per nm²; no bond to the surface; its class is unchecked against measurements", "r²SCAN+rVV10": -0.63, "rev-vdW-DF2": -0.51, "RPBE-D3": -0.63, "HSE06-D3": -0.74, "ωB97M-V": -0.72}, {"member": "SiCl4", "note": "0.7 per nm²; Si bonded to the surface's N at 1.72 Å, hydrogen-bonded, with 1 N–H bond of the slab opened; its class is unchecked against measurements", "r²SCAN+rVV10": -0.6, "rev-vdW-DF2": -0.52, "RPBE-D3": -0.49, "HSE06-D3": -0.82, "ωB97M-V": -0.63}], "agreement": {"margin": 0.05, "all methods": {"on_each_member's_sign": {"agree": 5, "disagree": 0}, "on_each_pair's_order": {"agree": 6, "disagree": 2, "too_close_to_tell": 2}}, "rev-vdW-DF2 against r²SCAN+rVV10": {"on_each_member's_sign": {"agree": 5, "disagree": 0}, "on_each_pair's_order": {"agree": 7, "disagree": 0, "too_close_to_tell": 3}, "mean_difference": 0.09, "mean_absolute_difference_as_percent_of_the_mean_size": 18.0, "mean_absolute_difference_in_changes_between_members_as_percent_of_their_mean_size": 18.3}, "RPBE-D3 against r²SCAN+rVV10": {"on_each_member's_sign": {"agree": 5, "disagree": 0}, "on_each_pair's_order": {"agree": 7, "disagree": 0, "too_close_to_tell": 3}, "mean_difference": 0.022, "mean_absolute_difference_as_percent_of_the_mean_size": 4.4, "mean_absolute_difference_in_changes_between_members_as_percent_of_their_mean_size": 23.7}, "HSE06-D3 against r²SCAN+rVV10": {"on_each_member's_sign": {"agree": 5, "disagree": 0}, "on_each_pair's_order": {"agree": 8, "disagree": 0, "too_close_to_tell": 2}, "mean_difference": -0.114, "mean_absolute_difference_as_percent_of_the_mean_size": 22.8, "mean_absolute_difference_in_changes_between_members_as_percent_of_their_mean_size": 36.6}, "ωB97M-V against r²SCAN+rVV10": {"on_each_member's_sign": {"agree": 5, "disagree": 0}, "on_each_pair's_order": {"agree": 8, "disagree": 0, "too_close_to_tell": 2}, "mean_difference": -0.062, "mean_absolute_difference_as_percent_of_the_mean_size": 12.4, "mean_absolute_difference_in_changes_between_members_as_percent_of_their_mean_size": 17.2}}}]}